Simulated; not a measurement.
{"series": "Single impacts of F at 5 eV on bare Mo(110), along the normal", "what_changes": "the aim", "about": "These values are gathered from the members' own records, and the series may have further members that aren't given here. A pair of members is compared in the methods that have both. The methods disagree on it if two put it in opposite orders, each by more than any stated margin, and it's otherwise too close to tell if one is within that margin. Signs are counted likewise. A percentage is null where the mean size is within the margin. Agreement between methods doesn't show that they're right.", "quantities": [{"quantity": "the share of its energy that the projectile takes away, in %", "methods_and_checks": ["Each value is from one trajectory of a neutral atom into a slab at rest, by Born–Oppenheimer dynamics in VASP in the functional that is named. It hasn't been checked against measurements. The periodic cells are small, which can change what leaves and the damage. Such cells were tested against much larger ones with Ar, on a learned potential. Where either cell lost an atom off its top, both lost as many in about 70%. The counts of broken bonds differed by 28% of their mean. Bonds are judged by distance."], "members": [{"member": "a point 0.1 Å from the highest Mo atom", "note": "In r²SCAN: The F is reflected, and keeps 1.86 eV (37.1% of its energy). Nothing else leaves within 111 fs. No bond is left broken or new. Its own record lists a doubt.", "r²SCAN": 37.1}, {"member": "point 1 of an evenly scattered sequence", "note": "In r²SCAN: The F stays, and once relaxed lies 1.7 Å above the host's top, bonded to 2 Mo (2.14 to 2.17 Å). Nothing leaves within 623 fs. Once relaxed, the slab's remaining atoms are within 0.1 Å of their places, and no bond between them is broken or new.", "r²SCAN": 0.0}]}, {"quantity": "the projectile's greatest depth beneath the host's highest atom, in Å", "methods_and_checks": ["Each value is from one trajectory of a neutral atom into a slab at rest, by Born–Oppenheimer dynamics in VASP in the functional that is named. It hasn't been checked against measurements."], "members": [{"member": "a point 0.1 Å from the highest Mo atom", "note": "Its own record lists a doubt.", "r²SCAN": -1.37}, {"member": "point 1 of an evenly scattered sequence", "r²SCAN": -0.99}]}, {"quantity": "the greatest kinetic energy of any of the slab's atoms, in eV", "methods_and_checks": ["Each value is from one trajectory of a neutral atom into a slab at rest, by Born–Oppenheimer dynamics in VASP in the functional that is named. It hasn't been checked against measurements."], "members": [{"member": "a point 0.1 Å from the highest Mo atom", "note": "Its own record lists a doubt.", "r²SCAN": 3.48}, {"member": "point 1 of an evenly scattered sequence", "r²SCAN": 2.61}]}, {"quantity": "the potential energy at the step with the greatest force on the projectile, in eV", "methods_and_checks": ["Single points in VASP on structures from one r²SCAN trajectory for each member, counted from the slab at rest and the projectile far away. All the methods share those structures, and what an impact leaves is partly chance, so their agreement doesn't make a jump between members a trend. No such energy has been checked against a measurement."], "members": [{"member": "a point 0.1 Å from the highest Mo atom", "note": "Its own record lists a doubt.", "r²SCAN": 4.09, "r²SCAN+rVV10": 4.0, "PBEsol": 3.46, "RPBE": 4.61}, {"member": "point 1 of an evenly scattered sequence", "r²SCAN": 1.7, "r²SCAN+rVV10": 1.6, "PBEsol": 1.14, "RPBE": 2.32}], "agreement": {"margin": 0.2, "all methods": {"on_each_member's_sign": {"agree": 2, "disagree": 0}, "on_each_pair's_order": {"agree": 1, "disagree": 0}}, "r²SCAN+rVV10 against r²SCAN": {"on_each_member's_sign": {"agree": 2, "disagree": 0}, "on_each_pair's_order": {"agree": 1, "disagree": 0}, "mean_difference": -0.095, "mean_absolute_difference_as_percent_of_the_mean_size": 3.3, "mean_absolute_difference_in_changes_between_members_as_percent_of_their_mean_size": 0.4}, "PBEsol against r²SCAN": {"on_each_member's_sign": {"agree": 2, "disagree": 0}, "on_each_pair's_order": {"agree": 1, "disagree": 0}, "mean_difference": -0.595, "mean_absolute_difference_as_percent_of_the_mean_size": 20.6, "mean_absolute_difference_in_changes_between_members_as_percent_of_their_mean_size": 2.9}, "RPBE against r²SCAN": {"on_each_member's_sign": {"agree": 2, "disagree": 0}, "on_each_pair's_order": {"agree": 1, "disagree": 0}, "mean_difference": 0.57, "mean_absolute_difference_as_percent_of_the_mean_size": 19.7, "mean_absolute_difference_in_changes_between_members_as_percent_of_their_mean_size": 4.2}}}]}